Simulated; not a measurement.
{"material": "P-6m2 WN(10-10) on P2₁2₁2₁ GeF₂(011)", "family": "metals on semiconductors and insulators", "design": {"substrate": "GeF2", "film": "WN", "fit": 1}, "method": "One abrupt interface between two stoichiometric slabs in vacuum, at 0 K, with the film strained to the substrate. Indices are on the axes of each space group's standard setting. Each crystal was relaxed beforehand in r²SCAN+rVV10 in VASP. The learned potential PET-MAD ranked its faces and endings, and with D3 chose the arrangement, and but for magnetic metals and some other magnets set the film's thinning and inner displacements and each slab's far face, which DFT holds as they are. r²SCAN+rVV10 in our DFT code (PAW, 480 eV, dipole correction) relaxed up to 6 Å on each side of the interface, and the same atoms of each slab alone, for up to three pairs of endings. The values are those of the pair with the highest work of separation less the cost of its two cuts, which is the potential's less what the bare slabs gain in DFT. Band edges are those of the unstrained bulk crystals in HSE06, plus any spin–orbit shift from r²SCAN in VASP, lined up by the atoms' potentials in each slab's middle, and followed to the interface along any field there.", "check_against_measurements": {"summary": "The barriers were compared with published measurements on 249 pairs, whatever face was measured and with a pair's two barriers related by its measured gap, and were 0.45 eV off for electrons and 0.53 for holes (root mean square), with the largest misses on wide gaps. Their differences between two substrates under one metal beat predicting none, though for electrons only narrowly without the gaps of over 5 eV, but those between two metals on one substrate didn't: they were 0.44 eV off against 0.38, though 70% of those measured at 0.2 eV or more had the right sign. The works were compared with those of 62 pairs, mostly from liquid drops on ceramics or glass and then raised by 28% (the median by which the solid metals' calculated surface energies exceed their liquids' measured surface tensions), and were 0.76 J/m² too high on average, most of all on nitrides, SiC and diamond, and their differences were worse than predicting none (1.04 against 0.54 J/m²). The dipole is unchecked. Where two metals' barriers were calculated to differ by 0.65 eV or more, the measured difference was typically a third of that, so a ranking of metals is the calculation's, and may not hold in real contacts. The 25 electron barriers that were calculated at 0.6 eV or less, with 1.5 eV or more for holes, were 0.5 eV too low on average. About a fifth of the library was added after this comparison: most of its magnets, ordered alloys and semimetals, every crystal of over 24 atoms, and those with Pr, Nd or a noble gas. Eleven electron barriers with those metals, seven of them Cr's, were then 0.77 eV off, or 0.43 without Cr on BN, which was 2.2 eV too low. Three more were stopped unfinished.", "properties": {"electron barrier": {"bar": "missed, with an error in a change of substrate of 0.63 eV, against a bar of 0.40 and 1.31 for predicting no change", "least_change_taken_as_resolved": "0.65 eV"}, "hole barrier": {"bar": "missed, with an error in a change of substrate of 0.80 eV, against a bar of 0.40 and 1.71 for predicting no change", "least_change_taken_as_resolved": "0.8 eV"}}, "failed": {"a barrier's change between two metals on one substrate": "an error of 0.44 eV, against a bar of 0.40 and 0.38 for predicting no change", "work of separation": "an error in a change of 1.04 J/m², against a bar of 0.45 and 0.54 for predicting no change"}}, "known_limit": "Against measurements of liquid metals on crystals with a gap, this method's works of separation did worse than predicting no change. They are those of ideal, clean faces, and can be many times the measured ones, above all on diamond, SiC and nitrides.", "warnings": ["Nothing tests how far the two crystals would react in time, or whether this interface could be grown. Other faces, endings or oxygen contents can give very different values."], "substrate": {"formula": "GeF2", "space_group": "P2_12_12_1", "lattice_lengths_A": [4.41, 5.09, 7.952], "face": "(011)", "cells_in_the_ending": 1, "outer_planes_before_relaxing": "GeF, F at 0.4 Å, F₂ at 0.9 Å, Ge at 1.1 Å", "on_the_relaxed_bare_face": "each element's outermost atom lies at a depth of 0.0 Å for Ge and 0.1 Å for F", "hse06_gap_eV": 5.14, "r2scan_rvv10_gap_without_spin_orbit_coupling_eV": 4.42, "spin_orbit_coupling_included": true, "bare_ionisation_energy_eV": 7.39, "bare_electron_affinity_eV": 2.25}, "film": {"formula": "WN", "space_group": "P-6m2", "lattice_lengths_A": [2.845, 2.845, 2.888], "face": "(10-10)", "cells_in_the_ending": 1, "outer_planes_before_relaxing": "N, W at 0.8 Å, N at 2.5 Å", "on_the_relaxed_bare_face": "each element's outermost atom lies at a depth of 0.0 Å for N and 0.7 Å for W", "note": "The lattice lengths are the unstrained crystal's, and the bare levels the strained film's.", "bare_work_function_eV": 5.23}, "fit": "10 cells of WN(10-10) on 2 of GeF₂(011), with [1-211] along [100], in 83.3 Å² and 220 atoms; the film is strained by +3.6% and −2.1% in the plane and −0.3% along its normal", "values": {"electron_barrier_eV": 3.18, "hole_barrier_eV": 1.96, "work_of_separation_J_per_m2": 0.3, "shortest_distance_across_A": 2.78, "interface_dipole_eV": -0.2}, "standard_errors": {}, "definitions": {"electron_barrier_eV": "The substrate's conduction edge less the Fermi level.", "hole_barrier_eV": "The Fermi level less the substrate's valence edge.", "work_of_separation_J_per_m2": "The energy to part the interface into two relaxed slabs, with the film still strained.", "shortest_distance_across_A": "The shortest distance between an atom of the substrate and one of the film.", "interface_dipole_eV": "How far joining raises the film's levels against the substrate's, from where a common vacuum level puts them."}, "search": ["the learned potential PET-MAD, with D3's dispersion, relaxed 32 placings, and has a work of separation of 0.20 J/m² for this one", "GeF₂ ends, before relaxing and in one cell of its face, in GeF, F at 0.4 Å, F₂ at 0.9 Å, Ge at 1.1 Å", "WN ends, before relaxing and in one cell of its face, in N, W at 0.8 Å, N at 2.5 Å"], "other_endings": [], "bonding": "shortest distance across 2.78 Å (N–Ge, the film's atom first); contacts within 1.17 times their covalent radii and 0.7 Å of both atoms' shortest: none", "structure": {"cell_A": [[8.82, 0.0, 0.0], [0.0, 9.442, 0.0], [0.0, 0.0, 48.0]], "symbols": "Ge F F F F Ge Ge F F F F Ge Ge F F F F Ge Ge F F F F Ge Ge F F F F Ge Ge F F F F Ge Ge F F F F Ge Ge F F F F Ge Ge F F F F Ge Ge F F F F Ge Ge F F F F Ge Ge F F F F Ge Ge F F F F Ge Ge F F F F Ge Ge F F F F Ge Ge F F F F Ge Ge F F F F Ge Ge F F F F Ge Ge F F F F Ge Ge F F F F Ge W N W N W N W N W N W N W N W N W N W N W N W N W N W N W N W N W N W N W N W N W N W N W N W N W N W N W N W N W N W N W N W N W N W N W N W N W N W N W N W N W N W N W N W N W N W N W N W N W N W N", "substrate_atoms": 120, "positions_from_the_learned_potential_A": [[1.31, 5.54, 7.43], [0.35, 3.98, 7.47], [1.91, 8.5, 7.64], [0.21, 1.14, 7.96], [4.38, 6.39, 8.35], [3.22, 2.32, 8.33], [1.01, 8.97, 9.09], [2.07, 5.08, 9.24], [2.42, 0.84, 9.5], [4.08, 2.85, 9.92], [2.61, 7.48, 10.21], [3.39, 5.87, 10.46], [1.1, 2.68, 11.57], [0.31, 1.01, 11.84], [1.89, 5.62, 12.01], [0.18, 7.77, 12.36], [4.23, 3.47, 12.63], [3.28, 9.05, 12.67], [1.08, 6.04, 13.67], [2.03, 2.18, 13.71], [2.38, 7.33, 13.98], [4.1, 0.06, 14.33], [2.52, 4.69, 14.46], [3.33, 3.0, 14.75], [1.13, 9.35, 15.88], [0.31, 7.66, 16.17], [1.89, 2.85, 16.3], [0.18, 5.02, 16.65], [4.23, 0.73, 16.92], [3.28, 6.31, 16.96], [1.08, 3.3, 17.96], [2.03, 8.88, 17.99], [2.38, 4.58, 18.27], [4.1, 6.75, 18.61], [2.52, 1.95, 18.74], [3.33, 0.26, 19.03], [1.13, 6.6, 20.17], [0.31, 4.91, 20.46], [1.89, 0.11, 20.59], [0.18, 2.28, 20.93], [4.23, 7.42, 21.21], [3.28, 3.56, 21.24], [1.08, 0.55, 22.24], [2.03, 6.13, 22.28], [2.38, 1.81, 22.56], [4.12, 3.97, 22.9], [2.52, 8.61, 23.04], [3.28, 6.93, 23.38], [1.17, 3.76, 24.43], [0.36, 2.15, 24.7], [1.83, 6.86, 24.95], [0.17, 8.83, 25.46], [4.25, 4.53, 25.6], [3.21, 0.64, 25.87], [1.0, 7.3, 26.6], [2.12, 3.22, 26.55], [2.39, 8.47, 27.0], [4.07, 1.12, 27.34], [2.57, 5.66, 27.25], [3.48, 4.09, 27.44], [5.72, 5.54, 7.43], [4.76, 3.98, 7.47], [6.32, 8.5, 7.64], [4.62, 1.14, 7.96], [8.79, 6.39, 8.35], [7.63, 2.32, 8.33], [5.42, 8.97, 9.09], [6.48, 5.08, 9.24], [6.83, 0.84, 9.5], [8.49, 2.85, 9.92], [7.02, 7.48, 10.21], [7.8, 5.87, 10.46], [5.51, 2.68, 11.57], [4.72, 1.01, 11.84], [6.3, 5.62, 12.01], [4.59, 7.77, 12.36], [8.64, 3.47, 12.63], [7.69, 9.05, 12.67], [5.49, 6.04, 13.67], [6.44, 2.18, 13.71], [6.79, 7.33, 13.98], [8.51, 0.06, 14.33], [6.93, 4.69, 14.46], [7.74, 3.0, 14.75], [5.54, 9.35, 15.88], [4.72, 7.66, 16.17], [6.3, 2.85, 16.3], [4.59, 5.02, 16.65], [8.64, 0.73, 16.92], [7.69, 6.31, 16.96], [5.49, 3.3, 17.96], [6.44, 8.88, 17.99], [6.79, 4.58, 18.27], [8.51, 6.75, 18.61], [6.93, 1.95, 18.74], [7.74, 0.26, 19.03], [5.54, 6.6, 20.17], [4.72, 4.91, 20.46], [6.3, 0.11, 20.59], [4.59, 2.28, 20.93], [8.64, 7.42, 21.21], [7.69, 3.56, 21.24], [5.49, 0.55, 22.24], [6.44, 6.13, 22.28], [6.79, 1.81, 22.56], [8.51, 4.0, 22.88], [6.9, 8.6, 23.07], [7.71, 6.93, 23.36], [5.59, 3.74, 24.45], [4.82, 2.12, 24.74], [6.33, 6.81, 25.06], [4.61, 8.76, 25.5], [8.67, 4.59, 25.55], [7.61, 0.71, 25.86], [5.47, 7.3, 26.68], [6.56, 3.3, 26.7], [6.83, 8.52, 27.05], [8.5, 1.21, 27.3], [7.08, 5.7, 27.51], [8.0, 4.12, 27.49], [2.92, 4.23, 40.57], [2.04, 6.12, 39.87], [1.6, 4.7, 38.22], [0.72, 6.59, 37.37], [2.92, 4.22, 35.76], [2.04, 6.11, 34.93], [1.6, 4.7, 33.29], [0.72, 6.59, 32.52], [2.92, 4.22, 30.87], [2.05, 6.1, 30.18], [3.8, 7.06, 40.57], [2.92, 8.95, 39.87], [2.48, 7.53, 38.22], [1.6, 9.42, 37.37], [3.8, 7.05, 35.76], [2.92, 8.94, 34.93], [2.48, 7.53, 33.29], [1.6, 9.42, 32.52], [3.81, 7.05, 30.86], [2.93, 8.93, 30.18], [4.69, 0.45, 40.57], [3.8, 2.34, 39.87], [3.36, 0.92, 38.22], [2.48, 2.81, 37.37], [4.68, 0.44, 35.76], [3.8, 2.33, 34.93], [3.36, 0.92, 33.29], [2.48, 2.81, 32.52], [4.7, 0.43, 30.85], [3.81, 2.33, 30.19], [0.28, 5.17, 40.57], [8.21, 7.06, 39.87], [7.77, 5.64, 38.22], [6.89, 7.53, 37.37], [0.27, 5.16, 35.76], [8.21, 7.05, 34.93], [7.77, 5.64, 33.29], [6.89, 7.53, 32.52], [0.29, 5.16, 30.87], [8.22, 7.04, 30.17], [1.16, 8.0, 40.57], [0.28, 0.45, 39.87], [8.65, 8.48, 38.22], [7.77, 0.92, 37.37], [1.16, 8.0, 35.76], [0.27, 0.44, 34.93], [8.65, 8.47, 33.29], [7.78, 0.92, 32.52], [1.16, 7.99, 30.86], [0.28, 0.43, 30.18], [2.04, 1.4, 40.57], [1.16, 3.29, 39.87], [0.71, 1.87, 38.22], [8.65, 3.76, 37.37], [2.04, 1.39, 35.76], [1.16, 3.28, 34.93], [0.72, 1.86, 33.29], [8.66, 3.75, 32.51], [2.05, 1.37, 30.86], [1.16, 3.27, 30.17], [5.57, 3.28, 40.57], [4.69, 5.17, 39.87], [4.24, 3.76, 38.22], [3.36, 5.64, 37.37], [5.57, 3.27, 35.76], [4.68, 5.16, 34.93], [4.25, 3.75, 33.29], [3.37, 5.65, 32.52], [5.57, 3.26, 30.87], [4.7, 5.16, 30.18], [6.45, 6.12, 40.57], [5.57, 8.01, 39.87], [5.12, 6.59, 38.22], [4.24, 8.48, 37.37], [6.45, 6.11, 35.76], [5.57, 8.0, 34.93], [5.13, 6.58, 33.29], [4.25, 8.48, 32.51], [6.46, 6.11, 30.86], [5.57, 7.98, 30.16], [7.33, 8.95, 40.57], [6.45, 1.4, 39.87], [6.01, 9.42, 38.22], [5.13, 1.87, 37.37], [7.33, 8.94, 35.76], [6.45, 1.39, 34.93], [6.01, 9.42, 33.28], [5.13, 1.86, 32.52], [7.34, 8.93, 30.85], [6.45, 1.38, 30.17], [8.21, 2.34, 40.57], [7.33, 4.23, 39.87], [6.89, 2.81, 38.22], [6.01, 4.7, 37.37], [8.21, 2.33, 35.76], [7.33, 4.22, 34.93], [6.89, 2.81, 33.29], [6.01, 4.7, 32.52], [8.23, 2.31, 30.86], [7.33, 4.2, 30.17]], "relaxed_positions_A": [[1.31, 5.54, 7.43], [0.35, 3.98, 7.47], [1.91, 8.5, 7.64], [0.21, 1.14, 7.96], [4.38, 6.39, 8.35], [3.22, 2.32, 8.33], [1.01, 8.97, 9.09], [2.07, 5.08, 9.24], [2.42, 0.84, 9.5], [4.08, 2.85, 9.92], [2.61, 7.48, 10.21], [3.39, 5.87, 10.46], [1.1, 2.68, 11.57], [0.31, 1.01, 11.84], [1.89, 5.62, 12.01], [0.18, 7.77, 12.36], [4.23, 3.47, 12.63], [3.28, 9.05, 12.67], [1.08, 6.04, 13.67], [2.03, 2.18, 13.71], [2.38, 7.33, 13.98], [4.1, 0.06, 14.33], [2.52, 4.69, 14.46], [3.33, 3.0, 14.75], [1.13, 9.35, 15.88], [0.31, 7.66, 16.17], [1.89, 2.85, 16.3], [0.18, 5.02, 16.65], [4.23, 0.73, 16.92], [3.28, 6.31, 16.96], [1.08, 3.3, 17.96], [2.03, 8.88, 17.99], [2.38, 4.58, 18.27], [4.1, 6.75, 18.61], [2.52, 1.95, 18.74], [3.33, 0.26, 19.03], [1.13, 6.6, 20.17], [0.31, 4.91, 20.46], [1.89, 0.11, 20.59], [0.18, 2.28, 20.93], [4.23, 7.42, 21.21], [3.28, 3.56, 21.24], [1.08, 0.55, 22.24], [2.03, 6.13, 22.28], [2.38, 1.82, 22.54], [4.12, 3.97, 22.9], [2.53, 8.63, 23.02], [3.31, 6.95, 23.33], [1.18, 3.77, 24.4], [0.35, 2.18, 24.69], [1.84, 6.88, 24.91], [0.23, 8.84, 25.43], [4.26, 4.58, 25.55], [3.26, 0.64, 25.84], [1.04, 7.3, 26.56], [2.11, 3.24, 26.43], [2.43, 8.47, 26.96], [4.09, 1.14, 27.34], [2.57, 5.68, 27.22], [3.48, 4.1, 27.33], [5.72, 5.54, 7.43], [4.76, 3.98, 7.47], [6.32, 8.5, 7.64], [4.62, 1.14, 7.96], [8.79, 6.39, 8.35], [7.63, 2.32, 8.33], [5.42, 8.97, 9.09], [6.48, 5.08, 9.24], [6.83, 0.84, 9.5], [8.49, 2.85, 9.92], [7.02, 7.48, 10.21], [7.8, 5.87, 10.46], [5.51, 2.68, 11.57], [4.72, 1.01, 11.84], [6.3, 5.62, 12.01], [4.59, 7.77, 12.36], [8.64, 3.47, 12.63], [7.69, 9.05, 12.67], [5.49, 6.04, 13.67], [6.44, 2.18, 13.71], [6.79, 7.33, 13.98], [8.51, 0.06, 14.33], [6.93, 4.69, 14.46], [7.74, 3.0, 14.75], [5.54, 9.35, 15.88], [4.72, 7.66, 16.17], [6.3, 2.85, 16.3], [4.59, 5.02, 16.65], [8.64, 0.73, 16.92], [7.69, 6.31, 16.96], [5.49, 3.3, 17.96], [6.44, 8.88, 17.99], [6.79, 4.58, 18.27], [8.51, 6.75, 18.61], [6.93, 1.95, 18.74], [7.74, 0.26, 19.03], [5.54, 6.6, 20.17], [4.72, 4.91, 20.46], [6.3, 0.11, 20.59], [4.59, 2.28, 20.93], [8.64, 7.42, 21.21], [7.69, 3.56, 21.24], [5.49, 0.55, 22.24], [6.44, 6.13, 22.28], [6.77, 1.84, 22.56], [8.5, 4.01, 22.87], [6.91, 8.61, 23.04], [7.72, 6.96, 23.32], [5.6, 3.74, 24.41], [4.8, 2.15, 24.73], [6.35, 6.82, 25.03], [4.66, 8.8, 25.47], [8.66, 4.63, 25.48], [7.64, 0.69, 25.81], [5.51, 7.3, 26.65], [6.56, 3.35, 26.59], [6.87, 8.51, 27.02], [8.52, 1.22, 27.26], [7.03, 5.73, 27.45], [8.01, 4.16, 27.39], [2.95, 4.2, 40.53], [2.07, 6.09, 39.82], [1.62, 4.68, 38.18], [0.74, 6.56, 37.33], [2.95, 4.2, 35.71], [2.07, 6.08, 34.89], [1.62, 4.68, 33.21], [0.75, 6.62, 32.48], [2.94, 4.2, 30.83], [2.06, 6.1, 30.12], [3.83, 7.04, 40.53], [2.95, 8.93, 39.82], [2.5, 7.51, 38.18], [1.62, 9.4, 37.33], [3.83, 7.03, 35.71], [2.95, 8.92, 34.89], [2.52, 7.51, 33.23], [1.62, 9.39, 32.47], [3.84, 7.03, 30.81], [2.95, 8.92, 30.11], [4.71, 0.43, 40.53], [3.83, 2.32, 39.82], [3.39, 0.9, 38.18], [2.51, 2.79, 37.33], [4.71, 0.42, 35.71], [3.83, 2.31, 34.89], [3.38, 0.9, 33.22], [2.5, 2.77, 32.48], [4.71, 0.42, 30.8], [3.83, 2.31, 30.12], [0.3, 5.15, 40.53], [8.24, 7.04, 39.82], [7.8, 5.62, 38.18], [6.92, 7.51, 37.33], [0.3, 5.14, 35.71], [8.24, 7.03, 34.89], [7.81, 5.62, 33.21], [6.92, 7.52, 32.47], [0.31, 5.15, 30.83], [8.25, 7.05, 30.1], [1.18, 7.98, 40.53], [0.3, 0.43, 39.82], [8.68, 8.45, 38.18], [7.8, 0.9, 37.33], [1.18, 7.97, 35.71], [0.3, 0.42, 34.89], [8.68, 8.46, 33.23], [7.79, 0.88, 32.47], [1.19, 7.98, 30.81], [0.3, 0.42, 30.12], [2.07, 1.37, 40.53], [1.18, 3.26, 39.82], [0.74, 1.84, 38.18], [8.68, 3.73, 37.33], [2.06, 1.36, 35.71], [1.18, 3.25, 34.89], [0.74, 1.84, 33.22], [8.68, 3.7, 32.47], [2.06, 1.37, 30.81], [1.18, 3.26, 30.1], [5.59, 3.26, 40.53], [4.71, 5.15, 39.82], [4.27, 3.73, 38.18], [3.39, 5.62, 37.33], [5.59, 3.25, 35.71], [4.71, 5.14, 34.89], [4.27, 3.73, 33.23], [3.39, 5.65, 32.48], [5.58, 3.26, 30.82], [4.72, 5.16, 30.11], [6.48, 6.09, 40.53], [5.59, 7.98, 39.82], [5.15, 6.57, 38.18], [4.27, 8.45, 37.33], [6.48, 6.08, 35.71], [5.59, 7.97, 34.89], [5.16, 6.56, 33.22], [4.28, 8.46, 32.47], [6.48, 6.09, 30.81], [5.59, 7.98, 30.09], [7.36, 8.93, 40.53], [6.48, 1.37, 39.82], [6.03, 9.4, 38.18], [5.15, 1.84, 37.33], [7.36, 8.92, 35.71], [6.48, 1.36, 34.89], [6.03, 9.4, 33.22], [5.15, 1.83, 32.47], [7.36, 8.92, 30.8], [6.47, 1.36, 30.1], [8.24, 2.32, 40.53], [7.36, 4.21, 39.82], [6.91, 2.79, 38.18], [6.03, 4.68, 37.33], [8.24, 2.31, 35.71], [7.36, 4.2, 34.89], [6.91, 2.79, 33.23], [6.04, 4.67, 32.48], [8.23, 2.3, 30.81], [7.35, 4.18, 30.1]], "largest_force_eV_per_A": 0.125}, "run_times": ["structure search with the learned potential PET-MAD and D3 (220 atoms): 727 s on 16 vCPUs (AMD EPYC).", "r²SCAN+rVV10 potentials and edges of a bulk crystal in our DFT code (12 atoms): 6 s on 16 vCPUs (AMD EPYC).", "HSE06 band edges of a bulk crystal in our DFT code (12 atoms): 11 s on 16 vCPUs (AMD EPYC).", "r²SCAN+rVV10 relaxation of a slab in our DFT code, 3 runs (100 to 220 atoms): 68 to 789 s each on 16 vCPUs (AMD EPYC, Intel Xeon).", "r²SCAN+rVV10 single point of a slab in our DFT code (220 atoms): 365 s on 60 vCPUs (Intel Xeon).", "r²SCAN+rVV10 single point of a slab in our DFT code, 2 runs (100 to 120 atoms): 77 to 106 s each on 16 vCPUs (AMD EPYC)."]}